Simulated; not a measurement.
{"formula": "CsLuCr2O8", "space_group": "P-3m1", "property": "band gap", "method": {"name": "HSE06, without phonons or spin–orbit coupling, but for the values that name the coupling", "program": "dft", "known_error": "We have no test on chromates, and in our tests on 35 oxides of other early transition metals with wide gaps, HSE06 lay 1.0 eV above the measured edge of absorption on average."}, "notes": ["The chromate ion also absorbs light below this gap, by an excitation within the ion, so the gap is no edge of absorption."], "structure": {"cell": {"a": 5.704, "c": 8.191}, "sites": [["Cs", "1a", 0, 0, 0], ["Lu", "1b", 0, 0, 0.5], ["Cr", "2d", "1/3", "2/3", 0.272], ["O", "2d", "1/3", "2/3", 0.077], ["O", "6i", 0.1752, 0.8248, 0.3373]], "relaxed_in": "r²SCAN", "starting_structure": "a guess, made by putting other elements into a known structure and scaling its cell"}, "values": {"band_gap_eV": 3.97, "gap_type": "direct", "valence_top_at": "Γ", "conduction_bottom_at": "Γ", "least_direct_gap_eV": 3.97, "band_gap_with_spin_orbit_eV": 3.95}, "ground_state": {"method": "r²SCAN", "program": "dft", "energy_above_hull_meV_per_atom": 0, "band_gap_eV": 2.89, "magnetic_order": "none"}, "notes_on_the_results": {"notes": ["The gap with spin–orbit coupling is HSE06's, less the 0.02 eV that the coupling takes from the gap in r²SCAN on this structure."]}, "run_times": {"this_property": ["HSE06 single point with band energies (12 atoms, 48 k-points, bands at 4 k-points): 21 s on 16 vCPUs (Intel Xeon).", "r²SCAN+SOC single point with band energies (12 atoms, 48 k-points, with a search for the band edges over many further k-points): 6 s on 16 vCPUs (Intel Xeon).", "Together these used 7.2 vCPU-minutes.", "Of these, the runs added for a study of the band edges with spin–orbit coupling (methods run: r²SCAN+SOC) used 96 vCPU-seconds.", "A calculation may also rest on runs that weren't added for it."]}}